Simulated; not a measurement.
{"property": "segregation of a dopant, solute or vacancy to a planar fault", "host": "CdSe", "host_structure": "wurtzite", "fault": "I2 stacking fault on (0 0 0 1)", "guest": "O on a site of Se, neutral", "series": ["Guests on sites of Se at the I2 stacking fault on (0 0 0 1) in wurtzite CdSe"], "definition": "A segregation energy is that of the cell with the guest at a site, less that with it at the reference, 13.7 Å from the fault's middle. A negative one means that the fault binds the guest. The record is for this charge alone, which needn't be the stable one.", "method": "r²SCAN in VASP 6.6.1, with plane waves and PAW, in a fixed periodic cell of 192 sites, in which the faults lie 28 Å apart and the guest 15.1 Å from its images. The learned potential PET-MAD, which knows no charge, relaxed 20 starts, with the guest or its neighbours pushed off each site. r²SCAN relaxed every atom, from each ideal site, shaken and without symmetry. It took the PAW files Se, Cd and O, and our own optimiser moved the atoms. Any Bader charges are critic2's, on VASP's grid, and any moments are within the PAW spheres. The plane waves had a cutoff of 500 eV, with Gaussian smearing of 0.01 eV, and energies are taken to zero width. The k-mesh was 2×2×1, shifted off Γ. Each final structure was run with and without spin, unless it had closed shells and a gap of over 0.4 eV, and the lower state kept. HSE06 and PBEsol repeated the main sites as single points on r²SCAN's structures, at 500 and 500 eV. The structures were scaled by 0.992 for PBEsol, which brings the pure host to that functional's own volume. HSE06 began from r²SCAN's spin, at the one k-point (¼, ¼, ¼) and with a coarser grid for the orbitals, and its energies add r²SCAN's change from those to its own mesh and grid. There is no spin–orbit coupling, and no vibration or temperature. Neighbours are listed out to 3.24 Å, or to 1.22 times the nearest one's distance if that is more. The clean fault's and the perfect crystal's values are from smaller cells, with their own meshes and cutoffs.", "known_errors": "No segregation energy has been checked against a measurement. Wider or longer cells moved ten guests' energies by 0.003 eV (3%) on average, and at most by 0.019. A search with about three times the starts, and harder shakes, changed one of 32 cases drawn at random by over 0.01 eV: an interstitial H, by 0.08. None of those guests had a lone pair. Any checks and tests that are quoted were made in another program, our DFT code, on like cells. On 33 cases in semiconductors, the two programs' segregation energies differed on average by 0.005 eV (2%) in r²SCAN and 0.004 (2%) in HSE06, and at most by 0.04 of 1.5 eV.", "segregation_energy_on_the_site_nearest_the_fault's_middle_eV": {"r2SCAN": 0.022, "HSE06": 0.028, "PBEsol": 0.022}, "agreement": "The methods agree on the sign. They span 0.006, or 25% of their mean size.", "lowest_site_near_the_fault": {"height_ang": -3.98, "segregation_energy_eV": {"r2SCAN": -0.002, "HSE06": -0.001, "PBEsol": -0.003}}, "sites": [{"height_ang": -0.44, "segregation_energy_eV": {"r2SCAN": 0.022, "HSE06": 0.028, "PBEsol": 0.022}, "r2SCAN": {"without_the_guest": {"stacking": "cubic", "neighbours_ang": "4 Cd at 2.660"}, "neighbours_ang": "4 Cd at 2.270", "move_off_the_site_ang": 0.0, "bader_charge_e": -1.2, "gap_on_a_mesh_that_misses_the_band_edges_eV": 1.62}}, {"height_ang": 3.1, "segregation_energy_eV": {"r2SCAN": 0.022, "HSE06": 0.027, "PBEsol": 0.022}, "r2SCAN": {"without_the_guest": {"stacking": "cubic", "neighbours_ang": "4 Cd at 2.662"}, "neighbours_ang": "4 Cd at 2.269", "move_off_the_site_ang": 0.01, "bader_charge_e": -1.2, "gap_on_a_mesh_that_misses_the_band_edges_eV": 1.61}}, {"height_ang": -3.98, "segregation_energy_eV": {"r2SCAN": -0.002, "HSE06": -0.001, "PBEsol": -0.003}, "r2SCAN": {"without_the_guest": {"stacking": "hexagonal", "neighbours_ang": "3 Cd at 2.658, 1 Cd at 2.664"}, "neighbours_ang": "4 Cd at 2.269", "move_off_the_site_ang": 0.01, "bader_charge_e": -1.2, "gap_on_a_mesh_that_misses_the_band_edges_eV": 1.65}}, {"height_ang": -11.07, "segregation_energy_eV": {"r2SCAN": 0.0}, "r2SCAN": {"without_the_guest": {"stacking": "hexagonal", "neighbours_ang": "4 Cd at 2.661"}, "neighbours_ang": "4 Cd at 2.269", "move_off_the_site_ang": 0.01, "bader_charge_e": -1.2, "gap_on_a_mesh_that_misses_the_band_edges_eV": 1.67}}, {"height_ang": 13.74, "role": "the reference", "stands_at_eV": 0.0, "r2SCAN": {"without_the_guest": {"stacking": "hexagonal", "neighbours_ang": "4 Cd at 2.661"}, "neighbours_ang": "4 Cd at 2.272", "move_off_the_site_ang": 0.0, "bader_charge_e": -1.2, "gap_on_a_mesh_that_misses_the_band_edges_eV": 1.66}}], "change_in_the_fault's_energy_for_each_percent_of_those_sites_mJ_per_m2": {"about": "It's an estimate for dilute guests spread at random, with no segregation. One part sums the energies on the 3 atomic planes of Se nearest the fault, and is uncertain by about 0.1, from the reference alone. The other is from the fault's own stress, as each per cent changes the lattice by −0.19%, taken as alike along all axes.", "r2SCAN": 0.2, "its_parts": {"from_the_sites": 0.4, "from_the_lattice": -0.2}}, "relaxation_volume_at_the_reference_from_the_cell's_pressure_r2SCAN_ang3": -33.1, "clean_fault_r2SCAN": {"energy_mJ_per_m2": 1.7, "expansion_along_the_normal_ang": 0.0, "volume_for_each_site_ang3": 29.0}, "perfect_crystal_r2SCAN": {"space_group": "P6_3mc (186)", "unstrained_cell_to_which_the_indices_refer": {"a_ang": 4.347, "b_ang": 4.347, "c_ang": 7.089, "alpha": 90.0, "beta": 90.0, "gamma": 120.0}, "bulk_modulus_at_fixed_shape_and_sites_GPa": 52, "unstrained_gap_on_its_own_denser_mesh_eV": 1.08}, "structures_r2SCAN": {"about": "The atoms are those nearest the guest, in Å from it, with z along the fault's normal.", "cell_ang": [[13.04, -7.529, 0.0], [0.0, 15.057, 0.0], [-2.173, -1.255, 28.355]], "at_a_height_of_-0.44_ang": ["O 0.000 0.000 0.000", "Cd 0.000 0.000 -2.268", "Cd 0.000 -2.144 0.744", "Cd 1.858 1.073 0.743", "Cd -1.857 1.073 0.744", "Se 0.000 -2.440 3.424", "Se -2.114 1.222 3.424", "Se -2.102 -1.213 -3.435", "Se 2.115 1.222 3.424", "Se 2.102 -1.214 -3.436", "Se -0.001 2.427 -3.436", "Se -2.109 -3.664 0.007", "Se 2.110 -3.664 0.007", "Se -4.228 0.006 0.007", "Se 4.229 0.007 0.007", "Se 2.120 3.660 0.007", "Se -2.119 3.660 0.007"], "at_the_reference": ["O 0.000 0.000 0.000", "Cd -0.003 -0.003 -2.269", "Cd 1.861 -1.073 0.740", "Cd -1.859 -1.074 0.746", "Cd 0.000 2.148 0.742", "Se 2.104 -1.216 -3.435", "Se -0.001 2.429 -3.435", "Se 2.116 -1.219 3.428", "Se -2.113 -1.219 3.430", "Se 0.001 2.443 3.428", "Se -2.107 -1.217 -3.435", "Se -4.227 -0.001 0.006", "Se 2.114 3.662 0.005", "Se -2.114 -3.661 0.006", "Se -2.115 3.662 0.006", "Se 4.229 0.000 0.006", "Se 2.114 -3.662 0.007", "Cd 0.003 0.002 4.482"]}, "run_times": ["r²SCAN relaxation of the perfect crystal, in VASP (4 atoms): 225 s on 16 vCPUs (AMD EPYC).", "r²SCAN relaxation of a fault, with single points of it and of the perfect crystal, in VASP (16 atoms): 248 s on 32 vCPUs (AMD EPYC).", "a search of a guest's sites and forms on the learned potential PET-MAD (192 atoms): 72 s on 16 vCPUs (Intel Xeon).", "r²SCAN runs of the wide cell without a guest, in VASP, 2 runs (192 atoms): 6,292 to 6,526 s each on 32 vCPUs (AMD EPYC).", "r²SCAN relaxation and single point of a guest at one site, in VASP, 5 runs (192 atoms): 19,829 to 60,040 s each on 32 vCPUs (AMD EPYC, Intel Xeon).", "HSE06 single points on r²SCAN's structures, in VASP, 4 runs (192 atoms): 13,723 to 20,068 s each on 32 vCPUs (AMD EPYC, Intel Xeon).", "PBEsol search for the perfect crystal's volume, in VASP (4 atoms): 29 s on 16 vCPUs (Intel Xeon).", "PBEsol single points on r²SCAN's structures, in VASP, 4 runs (192 atoms): 1,573 to 1,878 s each on 32 vCPUs (AMD EPYC, Intel Xeon)."]}